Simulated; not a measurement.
{"material": "Fm-3m Na₂O(110) on Pna2₁ MgGeN₂(010)", "family": "junctions of semiconductors and insulators", "design": {"substrate": "MgGeN2", "film": "Na2O", "fit": 1}, "method": "One abrupt interface between two stoichiometric slabs in vacuum, at 0 K, with the film strained to the substrate. Indices are on the axes of each space group's standard setting. Each crystal was relaxed beforehand in r²SCAN+rVV10 in VASP. The learned potential PET-MAD ranked its faces and endings, and with D3 chose the arrangement, and but for magnetic metals and some other magnets set the film's thinning and inner displacements and each slab's far face, which DFT holds as they are. r²SCAN+rVV10 in our DFT code (PAW, 480 eV, dipole correction) relaxed up to 6 Å on each side of the interface, and the same atoms of each slab alone, for up to three pairs of endings. The values are those of the pair with the highest work of separation less the cost of its two cuts, which is the potential's less what the bare slabs gain in DFT. Band edges are those of the unstrained bulk crystals in HSE06, plus any spin–orbit shift from r²SCAN in VASP, lined up by the atoms' potentials in each slab's middle, and followed to the interface along any field there.", "check_against_measurements": {"summary": "The valence offsets were compared with published measurements on 103 pairs, whatever face was measured, and the conduction offsets on 40, many of them derived from measured gaps. They were 0.91 and 0.93 eV off (root mean square). Half of the valence offsets were within 0.38 eV, but 19 missed by over 1 eV, and the worst by 3.9 eV. Sorted afterwards, those with a face that is said to be made neutral by a partly filled plane, or with a warning of a field, did no better than predicting no change, and those with a gap of over 6 eV were about 1.2 eV off. The work and the dipole are unchecked. About a fifth of the library was added after this comparison: most of its magnets, ordered alloys and semimetals, every crystal of over 24 atoms, and those with Pr, Nd or a noble gas.", "properties": {"valence offset": {"bar": "missed, with a mean error in a change of 0.92 eV, against a bar of 0.35 and 1.76 for predicting no change", "least_change_taken_as_resolved": "0.95 eV"}, "conduction offset": {"bar": "missed, with a mean error in a change of 0.70 eV, against a bar of 0.35 and 1.42 for predicting no change", "least_change_taken_as_resolved": "0.95 eV"}}}, "known_limit": "Our DFT code often warns that a k-mesh, which is shifted off Γ, lacks the crystal's symmetry. For 107 bulk crystals with that warning, the HSE06 gaps were within 0.1 eV of VASP's. Its effect on the slabs is untested.", "warnings": ["Nothing tests how far the two crystals would react in time, or whether this interface could be grown. Other faces, endings or oxygen contents can give very different values."], "caution": "Some of these results are doubtful; see the notes after them.", "substrate": {"formula": "MgGeN2", "space_group": "Pna2_1", "lattice_lengths_A": [5.491, 6.593, 5.162], "face": "(010)", "cells_in_the_ending": 1, "outer_planes_before_relaxing": "MgGeN₂, MgGeN₂ at 1.8 Å", "on_the_relaxed_bare_face": "each element's outermost atom lies at a depth of 0.0 Å for N, 0.2 Å for Mg and 0.4 Å for Ge", "hse06_gap_eV": 4.17, "r2scan_rvv10_gap_without_spin_orbit_coupling_eV": 3.33, "spin_orbit_coupling_included": true, "bare_ionisation_energy_eV": 6.53, "bare_electron_affinity_eV": 2.37}, "film": {"formula": "Na2O", "space_group": "Fm-3m", "lattice_lengths_A": [5.461, 5.461, 5.461], "face": "(110)", "cells_in_the_ending": 1, "outer_planes_before_relaxing": "Na₂O, Na₂O at 1.9 Å", "on_the_relaxed_bare_face": "each element's outermost atom lies at a depth of 0.0 Å for Na and 0.2 Å for O", "note": "The lattice lengths are the unstrained crystal's, and the bare levels the strained film's.", "hse06_gap_eV": 3.59, "r2scan_rvv10_gap_without_spin_orbit_coupling_eV": 2.64, "spin_orbit_coupling_included": false, "bare_ionisation_energy_eV": 4.78, "bare_electron_affinity_eV": 1.19}, "fit": "4 cells of Na₂O(110) on 3 of MgGeN₂(010), with [001] along [100], in 85.0 Å² and 264 atoms; the film is strained by +0.5% and +0.2% in the plane and −0.2% along its normal", "values": {"valence_offset_eV": -0.65, "conduction_offset_eV": -1.22, "work_of_separation_J_per_m2": 1.34, "shortest_distance_across_A": 1.81, "interface_dipole_eV": -2.4, "alignment": "staggered (type II), with the lower conduction edge in Na₂O and the higher valence edge in MgGeN₂"}, "standard_errors": {}, "definitions": {"valence_offset_eV": "The film's valence edge less the substrate's.", "conduction_offset_eV": "The film's conduction edge less the substrate's.", "work_of_separation_J_per_m2": "The energy to part the interface into two relaxed slabs, with the film still strained.", "shortest_distance_across_A": "The shortest distance between an atom of the substrate and one of the film.", "interface_dipole_eV": "How far joining raises the film's levels against the substrate's, from where a common vacuum level puts them."}, "search": ["the learned potential PET-MAD, with D3's dispersion, relaxed 32 placings of 2 pairs of endings, and has a work of separation of 1.49 J/m² for this one", "MgGeN₂ ends, before relaxing and in one cell of its face, in MgGeN₂, MgGeN₂ at 1.8 Å", "Na₂O ends, before relaxing and in one cell of its face, in Na₂O, Na₂O at 1.9 Å"], "other_endings": ["in the same DFT with MgGeN₂ ending in another arrangement of the same planes, which ranks 0.30 J/m² behind: valence offset +0.55 eV, conduction offset −0.03 eV, dipole −1.18 eV and work of separation 1.15 J/m², with a bare ionisation energy of 6.50 eV for MgGeN₂ and O–Mg nearest across (its joined cell's furthest atom, of Na, moved 0.57 Å)"], "bonding": "shortest distance across 1.81 Å (O–Ge, the film's atom first); contacts within 1.17 times their covalent radii and 0.7 Å of both atoms' shortest: O–Ge 2.4 per nm² at 1.81–1.83 Å, O–Mg 2.4 per nm² at 2.03–2.05 Å, Na–N 11.8 per nm² at 2.24–2.67 Å, Na–Mg 3.5 per nm² at 2.69–2.78 Å, Na–Ge 2.4 per nm² at 2.90–2.94 Å", "structure": {"cell_A": [[0.0, 5.491, 0.0], [-15.485, 0.0, 0.0], [0.0, 0.0, 51.2]], "symbols": "N Ge Mg N N Mg Ge N N Ge Mg N N Mg Ge N N Ge Mg N N Mg Ge N N Ge Mg N N Mg Ge N N Ge Mg N N Mg Ge N N Ge Mg N N Mg Ge N N Ge Mg N N Mg Ge N N Ge Mg N N Mg Ge N N Ge Mg N N Mg Ge N N Ge Mg N N Mg Ge N N Ge Mg N N Mg Ge N N Ge Mg N N Mg Ge N N Ge Mg N N Mg Ge N N Ge Mg N N Mg Ge N N Ge Mg N N Mg Ge N N Ge Mg N N Mg Ge N N Ge Mg N N Mg Ge N N Ge Mg N N Mg Ge N Na Na O Na Na O Na Na O Na Na O Na Na O Na Na O Na Na O Na Na O Na Na O Na Na O Na Na O Na Na O Na Na O Na Na O Na Na O Na Na O Na Na O Na Na O Na Na O Na Na O Na Na O Na Na O Na Na O Na Na O Na Na O Na Na O Na Na O Na Na O Na Na O Na Na O Na Na O Na Na O Na Na O Na Na O Na Na O Na Na O Na Na O Na Na O Na Na O Na Na O", "substrate_atoms": 144, "positions_from_the_learned_potential_A": [[-7.24, 2.25, 6.74], [-7.86, 0.68, 7.17], [-5.24, 2.25, 6.9], [-9.62, 0.36, 7.01], [-7.04, 5.14, 8.42], [-7.75, 3.25, 8.46], [-5.18, 5.09, 8.52], [-9.85, 3.3, 8.63], [-9.84, 0.56, 10.05], [-5.21, 2.35, 10.16], [-7.74, 0.47, 10.22], [-7.06, 2.43, 10.28], [-9.64, 3.08, 11.7], [-5.16, 5.02, 11.8], [-7.78, 3.15, 11.82], [-7.25, 4.94, 11.93], [-7.25, 2.2, 13.34], [-7.78, 0.4, 13.46], [-5.16, 2.28, 13.47], [-9.64, 0.33, 13.58], [-7.06, 5.16, 14.99], [-7.74, 3.21, 15.1], [-5.2, 5.09, 15.12], [-9.84, 3.3, 15.23], [-9.84, 0.55, 16.64], [-5.2, 2.34, 16.75], [-7.74, 0.47, 16.77], [-7.06, 2.42, 16.88], [-9.64, 3.08, 18.29], [-5.16, 5.02, 18.39], [-7.78, 3.15, 18.41], [-7.25, 4.94, 18.53], [-7.25, 2.2, 19.93], [-7.78, 0.4, 20.05], [-5.16, 2.28, 20.07], [-9.63, 0.32, 20.19], [-7.04, 5.2, 21.58], [-7.72, 3.25, 21.61], [-5.18, 5.15, 21.76], [-9.83, 3.29, 21.87], [-9.87, 0.55, 23.26], [-5.11, 2.47, 23.4], [-7.79, 0.59, 23.29], [-7.0, 2.45, 23.42], [-9.62, 3.09, 24.91], [-5.39, 5.22, 25.16], [-7.95, 3.53, 24.47], [-7.4, 5.08, 25.0], [-2.08, 2.25, 6.74], [-2.7, 0.68, 7.17], [-0.08, 2.25, 6.9], [-4.45, 0.36, 7.01], [-1.88, 5.14, 8.42], [-2.59, 3.25, 8.46], [-0.02, 5.09, 8.52], [-4.69, 3.3, 8.63], [-4.67, 0.56, 10.05], [-0.05, 2.35, 10.16], [-2.58, 0.47, 10.22], [-1.9, 2.43, 10.28], [-4.48, 3.08, 11.7], [-0.0, 5.02, 11.8], [-2.62, 3.15, 11.82], [-2.09, 4.94, 11.93], [-2.09, 2.2, 13.34], [-2.62, 0.4, 13.46], [-0.0, 2.28, 13.47], [-4.48, 0.33, 13.58], [-1.9, 5.16, 14.99], [-2.58, 3.21, 15.1], [-0.04, 5.09, 15.12], [-4.67, 3.3, 15.23], [-4.67, 0.55, 16.64], [-0.04, 2.34, 16.75], [-2.58, 0.47, 16.77], [-1.9, 2.42, 16.88], [-4.48, 3.08, 18.29], [-0.0, 5.02, 18.39], [-2.62, 3.15, 18.41], [-2.09, 4.94, 18.53], [-2.09, 2.2, 19.93], [-2.62, 0.4, 20.05], [-0.0, 2.28, 20.07], [-4.48, 0.35, 20.19], [-1.9, 5.16, 21.59], [-2.59, 3.21, 21.69], [-0.05, 5.07, 21.6], [-4.68, 3.36, 21.81], [-4.69, 0.64, 23.31], [-0.07, 2.26, 23.25], [-2.59, 0.44, 23.47], [-1.91, 2.37, 23.46], [-4.4, 3.35, 24.84], [-15.45, 4.76, 24.44], [-2.53, 3.27, 25.0], [-1.8, 4.96, 25.17], [-12.4, 2.25, 6.74], [-13.03, 0.68, 7.17], [-10.4, 2.25, 6.9], [-14.78, 0.36, 7.01], [-12.2, 5.14, 8.42], [-12.92, 3.25, 8.46], [-10.34, 5.09, 8.52], [-15.01, 3.3, 8.63], [-15.0, 0.56, 10.05], [-10.37, 2.35, 10.16], [-12.9, 0.47, 10.22], [-12.23, 2.43, 10.28], [-14.8, 3.08, 11.7], [-10.32, 5.02, 11.8], [-12.94, 3.15, 11.82], [-12.42, 4.94, 11.93], [-12.42, 2.2, 13.34], [-12.94, 0.4, 13.46], [-10.32, 2.28, 13.47], [-14.8, 0.33, 13.58], [-12.22, 5.16, 14.99], [-12.9, 3.21, 15.1], [-10.36, 5.09, 15.12], [-15.0, 3.3, 15.23], [-15.0, 0.55, 16.64], [-10.36, 2.34, 16.75], [-12.9, 0.47, 16.77], [-12.22, 2.42, 16.88], [-14.8, 3.08, 18.29], [-10.32, 5.02, 18.39], [-12.94, 3.15, 18.41], [-12.42, 4.94, 18.53], [-12.42, 2.2, 19.93], [-12.94, 0.4, 20.05], [-10.32, 2.28, 20.07], [-14.8, 0.34, 20.11], [-12.23, 5.12, 21.57], [-12.91, 3.16, 21.74], [-10.38, 5.08, 21.74], [-15.01, 3.3, 21.78], [-14.92, 0.55, 23.05], [-10.44, 2.32, 23.39], [-12.84, 0.34, 23.46], [-12.26, 2.29, 23.52], [-14.87, 2.94, 24.79], [-10.32, 5.15, 25.2], [-13.05, 3.05, 25.05], [-12.45, 4.75, 25.16], [-13.56, 4.66, 44.46], [-13.56, 2.13, 44.46], [-0.01, 3.4, 44.31], [-0.02, 2.02, 42.49], [-0.02, 4.78, 42.49], [-13.57, 0.65, 42.58], [-13.57, 4.77, 40.59], [-13.57, 2.03, 40.59], [-0.02, 3.4, 40.57], [-0.02, 2.03, 38.67], [-0.02, 4.77, 38.67], [-13.57, 0.65, 38.67], [-13.57, 4.77, 36.74], [-13.57, 2.03, 36.74], [-0.02, 3.4, 36.74], [-0.02, 2.03, 34.82], [-0.02, 4.77, 34.82], [-13.57, 0.65, 34.82], [-13.57, 4.77, 32.89], [-13.57, 2.03, 32.89], [-0.02, 3.4, 32.89], [-15.48, 2.07, 30.91], [-0.04, 4.86, 31.03], [-13.56, 0.68, 30.9], [-13.57, 4.61, 29.29], [-13.51, 2.21, 28.78], [-0.04, 3.51, 29.12], [-0.34, 3.72, 26.97], [-0.16, 1.33, 26.22], [-13.03, 2.12, 26.59], [-1.95, 4.66, 44.46], [-1.95, 2.13, 44.46], [-3.89, 3.4, 44.31], [-3.89, 2.02, 42.49], [-3.89, 4.78, 42.49], [-1.95, 0.65, 42.58], [-1.95, 4.77, 40.59], [-1.95, 2.03, 40.59], [-3.89, 3.4, 40.57], [-3.89, 2.03, 38.67], [-3.89, 4.77, 38.67], [-1.95, 0.65, 38.67], [-1.95, 4.77, 36.74], [-1.95, 2.03, 36.74], [-3.89, 3.4, 36.74], [-3.89, 2.03, 34.82], [-3.89, 4.77, 34.82], [-1.95, 0.65, 34.82], [-1.95, 4.77, 32.89], [-1.95, 2.03, 32.89], [-3.89, 3.4, 32.89], [-3.91, 1.99, 30.99], [-3.97, 4.75, 31.03], [-1.96, 0.68, 30.9], [-2.04, 4.61, 29.27], [-2.01, 2.13, 28.93], [-3.93, 3.36, 29.2], [-4.44, 2.73, 27.06], [-3.2, 0.39, 26.72], [-2.16, 2.39, 26.55], [-5.82, 4.66, 44.46], [-5.82, 2.13, 44.46], [-7.76, 3.4, 44.31], [-7.76, 2.02, 42.49], [-7.76, 4.78, 42.49], [-5.82, 0.65, 42.58], [-5.82, 4.77, 40.59], [-5.82, 2.03, 40.59], [-7.76, 3.4, 40.57], [-7.76, 2.03, 38.67], [-7.76, 4.77, 38.67], [-5.82, 0.65, 38.67], [-5.82, 4.77, 36.74], [-5.82, 2.03, 36.74], [-7.76, 3.4, 36.74], [-7.76, 2.03, 34.82], [-7.76, 4.77, 34.82], [-5.82, 0.65, 34.82], [-5.82, 4.77, 32.89], [-5.82, 2.03, 32.89], [-7.76, 3.4, 32.89], [-7.75, 2.0, 31.0], [-7.73, 4.72, 30.92], [-5.84, 0.62, 30.95], [-5.66, 4.76, 28.94], [-5.88, 1.94, 29.04], [-7.75, 3.3, 29.0], [-7.81, 1.43, 26.47], [-7.87, 4.56, 27.21], [-5.44, 0.54, 27.0], [-9.69, 4.66, 44.46], [-9.69, 2.13, 44.46], [-11.63, 3.4, 44.31], [-11.63, 2.02, 42.49], [-11.63, 4.78, 42.49], [-9.69, 0.65, 42.58], [-9.69, 4.77, 40.59], [-9.69, 2.03, 40.59], [-11.63, 3.4, 40.57], [-11.63, 2.03, 38.67], [-11.63, 4.77, 38.67], [-9.69, 0.65, 38.67], [-9.69, 4.77, 36.74], [-9.69, 2.03, 36.74], [-11.63, 3.4, 36.74], [-11.63, 2.03, 34.82], [-11.63, 4.77, 34.82], [-9.69, 0.65, 34.82], [-9.69, 4.77, 32.89], [-9.69, 2.03, 32.89], [-11.63, 3.4, 32.89], [-11.63, 2.04, 30.95], [-11.57, 4.8, 31.03], [-9.67, 0.63, 30.95], [-9.77, 4.71, 29.06], [-9.61, 1.91, 29.03], [-11.59, 3.44, 29.15], [-10.92, 2.75, 26.95], [-12.1, 0.17, 27.17], [-9.83, 0.39, 27.03]], "relaxed_positions_A": [[-7.24, 2.25, 6.74], [-7.86, 0.68, 7.17], [-5.24, 2.25, 6.9], [-9.62, 0.36, 7.01], [-7.04, 5.14, 8.42], [-7.75, 3.25, 8.46], [-5.18, 5.09, 8.52], [-9.85, 3.3, 8.63], [-9.84, 0.56, 10.05], [-5.21, 2.35, 10.16], [-7.74, 0.47, 10.22], [-7.06, 2.43, 10.28], [-9.64, 3.08, 11.7], [-5.16, 5.02, 11.8], [-7.78, 3.15, 11.82], [-7.25, 4.94, 11.93], [-7.25, 2.2, 13.34], [-7.78, 0.4, 13.46], [-5.16, 2.28, 13.47], [-9.64, 0.33, 13.58], [-7.06, 5.16, 14.99], [-7.74, 3.21, 15.1], [-5.2, 5.09, 15.12], [-9.84, 3.3, 15.23], [-9.84, 0.55, 16.64], [-5.2, 2.34, 16.75], [-7.74, 0.47, 16.77], [-7.06, 2.42, 16.88], [-9.64, 3.08, 18.29], [-5.16, 5.02, 18.39], [-7.78, 3.15, 18.41], [-7.25, 4.94, 18.53], [-7.25, 2.2, 19.93], [-7.78, 0.4, 20.05], [-5.16, 2.28, 20.07], [-9.64, 0.32, 20.19], [-7.05, 5.19, 21.59], [-7.72, 3.24, 21.62], [-5.18, 5.15, 21.77], [-9.83, 3.28, 21.88], [-9.87, 0.55, 23.26], [-5.1, 2.46, 23.41], [-7.79, 0.58, 23.29], [-7.0, 2.44, 23.43], [-9.64, 3.09, 24.92], [-5.4, 5.22, 25.17], [-7.96, 3.52, 24.47], [-7.4, 5.06, 25.01], [-2.08, 2.25, 6.74], [-2.7, 0.68, 7.17], [-0.08, 2.25, 6.9], [-4.45, 0.36, 7.01], [-1.88, 5.14, 8.42], [-2.59, 3.25, 8.46], [-0.02, 5.09, 8.52], [-4.69, 3.3, 8.63], [-4.67, 0.56, 10.05], [-0.05, 2.35, 10.16], [-2.58, 0.47, 10.22], [-1.9, 2.43, 10.28], [-4.48, 3.08, 11.7], [-0.0, 5.02, 11.8], [-2.62, 3.15, 11.82], [-2.09, 4.94, 11.93], [-2.09, 2.2, 13.34], [-2.62, 0.4, 13.46], [-0.0, 2.28, 13.47], [-4.48, 0.33, 13.58], [-1.9, 5.16, 14.99], [-2.58, 3.21, 15.1], [-0.04, 5.09, 15.12], [-4.67, 3.3, 15.23], [-4.67, 0.55, 16.64], [-0.04, 2.34, 16.75], [-2.58, 0.47, 16.77], [-1.9, 2.42, 16.88], [-4.48, 3.08, 18.29], [-0.0, 5.02, 18.39], [-2.62, 3.15, 18.41], [-2.09, 4.94, 18.53], [-2.09, 2.2, 19.93], [-2.62, 0.4, 20.05], [-0.0, 2.28, 20.07], [-4.48, 0.35, 20.19], [-1.91, 5.16, 21.59], [-2.59, 3.21, 21.7], [-0.05, 5.07, 21.6], [-4.68, 3.35, 21.82], [-4.69, 0.63, 23.32], [-0.07, 2.26, 23.25], [-2.59, 0.44, 23.47], [-1.92, 2.37, 23.47], [-4.4, 3.34, 24.87], [-15.43, 4.76, 24.45], [-2.52, 3.28, 25.01], [-1.79, 4.96, 25.18], [-12.4, 2.25, 6.74], [-13.03, 0.68, 7.17], [-10.4, 2.25, 6.9], [-14.78, 0.36, 7.01], [-12.2, 5.14, 8.42], [-12.92, 3.25, 8.46], [-10.34, 5.09, 8.52], [-15.01, 3.3, 8.63], [-15.0, 0.56, 10.05], [-10.37, 2.35, 10.16], [-12.9, 0.47, 10.22], [-12.23, 2.43, 10.28], [-14.8, 3.08, 11.7], [-10.32, 5.02, 11.8], [-12.94, 3.15, 11.82], [-12.42, 4.94, 11.93], [-12.42, 2.2, 13.34], [-12.94, 0.4, 13.46], [-10.32, 2.28, 13.47], [-14.8, 0.33, 13.58], [-12.22, 5.16, 14.99], [-12.9, 3.21, 15.1], [-10.36, 5.09, 15.12], [-15.0, 3.3, 15.23], [-15.0, 0.55, 16.64], [-10.36, 2.34, 16.75], [-12.9, 0.47, 16.77], [-12.22, 2.42, 16.88], [-14.8, 3.08, 18.29], [-10.32, 5.02, 18.39], [-12.94, 3.15, 18.41], [-12.42, 4.94, 18.53], [-12.42, 2.2, 19.93], [-12.94, 0.4, 20.05], [-10.32, 2.28, 20.07], [-14.8, 0.34, 20.11], [-12.23, 5.12, 21.57], [-12.91, 3.16, 21.74], [-10.38, 5.08, 21.74], [-15.01, 3.29, 21.78], [-14.92, 0.55, 23.05], [-10.43, 2.32, 23.39], [-12.84, 0.35, 23.45], [-12.26, 2.29, 23.53], [-14.88, 2.93, 24.8], [-10.32, 5.15, 25.19], [-13.07, 3.05, 25.06], [-12.47, 4.76, 25.15], [-13.58, 4.66, 44.54], [-13.58, 2.13, 44.54], [-0.03, 3.39, 44.39], [-0.03, 2.02, 42.57], [-0.03, 4.77, 42.57], [-13.58, 0.65, 42.66], [-13.58, 4.76, 40.67], [-13.58, 2.03, 40.67], [-0.03, 3.39, 40.65], [-0.03, 2.02, 38.75], [-0.03, 4.77, 38.75], [-13.58, 0.65, 38.75], [-13.58, 4.77, 36.82], [-13.58, 2.02, 36.82], [-0.03, 3.39, 36.82], [-0.03, 2.02, 34.9], [-0.03, 4.77, 34.9], [-13.58, 0.65, 34.9], [-13.58, 4.77, 32.97], [-13.58, 2.02, 32.97], [-0.03, 3.39, 32.97], [-15.5, 2.05, 30.97], [-0.05, 4.83, 31.09], [-13.58, 0.67, 30.98], [-13.58, 4.64, 29.32], [-13.52, 2.21, 28.82], [-0.05, 3.49, 29.18], [-0.29, 3.69, 26.99], [-0.21, 1.31, 26.19], [-13.04, 2.15, 26.63], [-1.96, 4.66, 44.54], [-1.96, 2.13, 44.54], [-3.9, 3.39, 44.39], [-3.9, 2.02, 42.57], [-3.9, 4.77, 42.57], [-1.96, 0.65, 42.66], [-1.96, 4.76, 40.67], [-1.96, 2.03, 40.67], [-3.9, 3.39, 40.65], [-3.9, 2.02, 38.75], [-3.9, 4.77, 38.75], [-1.96, 0.65, 38.75], [-1.96, 4.77, 36.82], [-1.96, 2.02, 36.82], [-3.9, 3.39, 36.82], [-3.9, 2.02, 34.9], [-3.9, 4.77, 34.9], [-1.96, 0.65, 34.9], [-1.96, 4.77, 32.97], [-1.96, 2.02, 32.97], [-3.9, 3.39, 32.97], [-3.91, 1.99, 31.04], [-3.98, 4.75, 31.09], [-1.97, 0.67, 30.97], [-2.05, 4.64, 29.28], [-2.02, 2.15, 28.95], [-3.94, 3.36, 29.25], [-4.44, 2.74, 27.1], [-3.21, 0.4, 26.69], [-2.17, 2.41, 26.58], [-5.83, 4.66, 44.54], [-5.83, 2.13, 44.54], [-7.77, 3.39, 44.39], [-7.77, 2.02, 42.57], [-7.77, 4.77, 42.57], [-5.84, 0.65, 42.66], [-5.84, 4.76, 40.67], [-5.84, 2.03, 40.67], [-7.77, 3.39, 40.65], [-7.77, 2.02, 38.75], [-7.77, 4.77, 38.75], [-5.84, 0.65, 38.75], [-5.84, 4.77, 36.82], [-5.84, 2.02, 36.82], [-7.77, 3.39, 36.82], [-7.77, 2.02, 34.9], [-7.77, 4.77, 34.9], [-5.84, 0.65, 34.9], [-5.84, 4.77, 32.97], [-5.84, 2.02, 32.97], [-7.77, 3.39, 32.97], [-7.77, 2.0, 31.05], [-7.74, 4.73, 30.97], [-5.85, 0.63, 31.02], [-5.67, 4.76, 28.97], [-5.9, 1.94, 29.08], [-7.76, 3.31, 29.06], [-7.83, 1.4, 26.45], [-7.87, 4.53, 27.24], [-5.45, 0.54, 27.03], [-9.71, 4.66, 44.54], [-9.7, 2.13, 44.54], [-11.64, 3.39, 44.39], [-11.64, 2.02, 42.57], [-11.64, 4.77, 42.57], [-9.71, 0.65, 42.66], [-9.71, 4.76, 40.67], [-9.71, 2.03, 40.67], [-11.64, 3.39, 40.65], [-11.64, 2.02, 38.75], [-11.64, 4.77, 38.75], [-9.71, 0.65, 38.75], [-9.71, 4.77, 36.82], [-9.71, 2.02, 36.82], [-11.64, 3.39, 36.82], [-11.64, 2.02, 34.9], [-11.64, 4.77, 34.9], [-9.71, 0.65, 34.9], [-9.71, 4.77, 32.97], [-9.71, 2.02, 32.97], [-11.64, 3.39, 32.97], [-11.64, 2.03, 31.0], [-11.58, 4.79, 31.09], [-9.68, 0.64, 31.02], [-9.79, 4.71, 29.09], [-9.62, 1.9, 29.06], [-11.6, 3.43, 29.21], [-10.94, 2.79, 26.97], [-12.11, 0.19, 27.16], [-9.84, 0.37, 27.06]], "largest_force_eV_per_A": 0.053}, "notes_on_the_results": {"warnings": ["The joined cell has rearranged, moving an atom of Na in Na₂O by 2.3 Å, and another search could end elsewhere."]}, "run_times": ["structure search with the learned potential PET-MAD and D3 (264 atoms): 1,390 s on 16 vCPUs (AMD EPYC).", "r²SCAN+rVV10 potentials and edges of a bulk crystal in our DFT code, 2 runs (3 to 16 atoms): 9 s each on 16 vCPUs (AMD EPYC).", "HSE06 band edges of a bulk crystal in our DFT code, 2 runs (3 to 16 atoms): 6 to 14 s each on 16 vCPUs (AMD EPYC, Intel Xeon).", "r²SCAN+rVV10 relaxation of a slab in our DFT code, 5 runs (120 to 264 atoms): 110 to 1,405 s each on 16 vCPUs (AMD EPYC, Intel Xeon).", "r²SCAN+rVV10 single point of a slab in our DFT code, 5 runs (120 to 264 atoms): 36 to 604 s each on 16 vCPUs (AMD EPYC, Intel Xeon)."]}